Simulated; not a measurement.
{"formula": "Sr6RhZn2", "space_group": "P2_1/c", "property": "Bader charges", "method": {"name": "r²SCAN, with Bader's analysis of the density", "program": "our DFT code", "known_error": "In our tests on over 100 crystals, our DFT code's and VASP's mean charges of an element differed by 0.01 e in the median, and by about 0.3 e at most, in perchlorates, where our DFT code's match a calculation with all the electrons."}, "notes": ["Sites are numbered by element in the order of the structure's list, and are given only where an element's atoms differ by 0.05 e or more.", "A Bader charge is not an oxidation state: in a salt it's usually smaller, and in an alloy it also counts how the atoms share the space.", "Our own script averages the atoms' charges, and gives any maximum of the density on a bond between two like atoms of a non-metal or metalloid to those atoms."], "caution": "Some of these results are doubtful; see the notes after them.", "values": {"mean_charges_e": null}, "structure": {"cell": {"a": 7.401, "b": 8.502, "c": 13.468, "beta": 123.94}, "sites": [["Sr", "4e", 0.1094, 0.0335, 0.2434], ["Sr", "4e", 0.218, 0.6924, 0.0612], ["Sr", "4e", 0.392, 0.166, 0.0638], ["Rh", "2a", 0, 0, 0], ["Zn", "4e", 0.2953, 0.1153, 0.741]], "relaxed_in": "r²SCAN", "starting_structure": "a guess, made by putting other elements into a known structure and scaling its cell"}, "ground_state": {"method": "r²SCAN", "program": "our DFT code", "energy_above_hull_meV_per_atom": 71, "magnetic_order": "ferromagnetic"}, "notes_on_the_results": {"notes": ["A run for this analysis departs from the ground state's: a moment differs by 0.44 μB. So one of the two isn't converged, or they are in different states. For that reason its figures, which follow, don't count as the crystal's values.", "Bader charges, in e, as each element's mean: Sr +1.05, Rh −2.38 and Zn −1.96.", "Where an element's atoms differ, their charges by site are: Sr1 +1.05, Sr2 +1.09 and Sr3 +1.02.", "The atoms' regions have mean volumes, in Å³, of: Sr 30.4, Rh 47.8 and Zn 60.8.", "The remaining notes are on the crystal's structure and ground state.", "DFT often gives a metal weak moments that the real one lacks, so this one's may not be real."]}, "run_times": {"this_property": ["Our DFT code, r²SCAN single point with Bader charges, 2 runs (18 atoms, 140 k-points, spin-polarised): 9.9 to 14 min each on 16 vCPUs (Intel Xeon)."]}}